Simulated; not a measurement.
{"property": "nucleation of a metal on a surface: a small cluster, flat against heaped", "metal": "Re", "atoms": 5, "substrate": "bare wurtzite ZnO(10-10)", "series": ["Re clusters on bare wurtzite ZnO(10-10), by the number of atoms", "Clusters of 5 atoms on bare wurtzite ZnO(10-10), by the metal", "Clusters of 5 Re atoms, by the substrate"], "slab": "The slab was cut from the bulk crystal, with 4 bilayers, of which the lowest 2 are held. Its back is bare and relaxed. Its cell has 128 atoms.", "method": "Plane-wave PAW DFT, with a dipole correction, a 2×2 k-mesh shifted off Γ and 0.03 eV of Gaussian smearing, from which the energies are extrapolated to none. r²SCAN+rVV10 (cutoff 570 eV) chose the structures. PBEsol (510 eV) and rev-vdW-DF2 (510 eV) relaxed those again wherever they give a value, with no wider search. All are on r²SCAN+rVV10's lattice. In the DFT code each final energy had a search for lower electronic states with collinear spins, which doesn't try every magnetic order. There is no spin–orbit, zero-point or thermal term, and no vibrations were calculated. The free atom is in each method's lowest state, which needn't be the real atom's.", "search": "The learned potentials PET-MAD-S v1.6.0 and PET-OMat-S v1.0.0 (with D3) and a third one relaxed 470 random, grown and altered starts, and any that split or came within 4.3 Å of its periodic image was dropped. r²SCAN+rVV10 at 450 eV on a 1×1 k-mesh shifted off Γ began to relax 29 of their low structures, and went on with 8, of which 4 had the full settings. A potential also chose some of the relaxations' steps, but every structure here ends on DFT's own forces (at most 0.06 eV/Å, or 0.08 in the other relaxed methods).", "definitions": "A cluster is heaped if an atom sits on top of others, or stands over 1.2 Å above one and clearly further from the slab, so an upright one counts. Any other is called flat, and can be tilted, puckered or even three-dimensional. Either may be a saddle. One under which a bond of the slab has parted counts apart, as reacted. Reactions, alloying and defects weren't searched for. But for their difference, the energies are of the lower of flat and heaped, and a positive binding is a gain.", "known_errors": "This method missed our own marks against measurements. In r²SCAN+rVV10, dimers' binding on metals had a median error of 47% (0.09 eV; always guessing the measured median gives 34%), too strong in 6 of 14, with the right sign in 10 of 11 changes over 0.1 eV. Lone atoms' binding, nearly all on metals, had a median error of 26% (0.53 eV; always guessing the measured median gives 15%), too strong in 21 of 26, with the right sign in 48 of 62 changes over 0.1 eV. Whether the flat cluster of six is the lower gave the observed wetting in 50 of 59 pairs, and wrongly said 'wets' in 9 and 'does not wet' in 0, while guessing that metals alone are wetted gets 50. No nitride, silica or passivated face was among these. A search of twice the effort from another seed, on 25 random pairs of this sort, ended over 0.1 eV lower for 8 of 129 structures and as much higher for 1 (by at most 1.2 eV, or 11% of that one's binding against free atoms). It found 6 forms that the first hadn't, and missed 3. With a denser mesh (and a metal one layer thicker) or a wider sheet, the binding per atom of 12 clusters of four against free atoms moved by at most 0.09 eV (2%). Heaped less flat moved by at most 0.11 eV (10% of its mean size), but for one case whose new search missed the lowest heap, by 2.0 eV.", "doubts": ["Some of these results are doubtful; see the notes after them."], "note": "Its flat form's atoms differ in height by 1.4 Å, so that form isn't a level layer.", "energies_eV": {"heaped less flat, for the whole cluster (positive if flat is lower)": {"r²SCAN+rVV10": -1.09, "PBEsol": -1.89, "rev-vdW-DF2": -1.51}, "binding per atom, against lone adatoms": {"r²SCAN+rVV10": 2.86, "PBEsol": 3.82, "rev-vdW-DF2": 3.47}, "binding of the last atom, against a lone adatom": {"r²SCAN+rVV10": 3.72, "PBEsol": 4.77, "rev-vdW-DF2": 4.27}, "energy per atom over the bulk metal": {"r²SCAN+rVV10": 2.94, "PBEsol": 2.91, "rev-vdW-DF2": 2.73}, "binding per atom, against free atoms": {"r²SCAN+rVV10": 5.02, "PBEsol": 5.88, "rev-vdW-DF2": 5.35}, "binding against two clusters, of 3 and 2 atoms": {"r²SCAN+rVV10": 4.48, "rev-vdW-DF2": 4.71}}, "agreement_on_the_sign": {"heaped less flat, for the whole cluster (positive if flat is lower)": "all 3 methods agree", "binding per atom, against lone adatoms": "all 3 methods agree"}, "reacted_over_the_lowest_intact_in_r²SCAN+rVV10_eV": -2.31, "structures_in_r²SCAN+rVV10": {"surface_cell_ang": [[12.9, 0.0], [0.0, 10.39]], "flat": {"shape": "three-dimensional", "raised_atoms": 0, "distances_between_neighbours_ang": [2.25, 2.27, 2.29, 2.36, 2.42, 2.74, 3.17], "each_atom's_nearest_in_the_slab_ang": ["O 1.95", "O 1.96", "Zn 2.71", "Zn 2.72, Zn 2.82", "O 1.97"], "heights_over_the_clean_slab's_highest_atom_but_H_ang": [1.58, 1.26, 2.66, 2.26, 1.64], "largest_move_of_a_slab_atom_but_H_ang": 0.64, "bader_charge_e": 0.87, "atoms'_Hirshfeld_moments_muB": [1.9, -0.2, 0.7, 0.7, -0.2], "moment_of_the_cell_muB": 3.0, "highest_filled_and_lowest_empty_level_on_the_mesh_from_the_vacuum_eV": [-4.22, -3.71], "binding_within_the_cluster_lifted_off_and_frozen_eV": 15.1, "binding_of_that_frozen_cluster_to_the_slab_eV": 8.9, "distance_to_its_periodic_image_ang": 7.3, "atoms_from_its_middle_ang": ["Re -2.88 0.23 -0.30", "Re -0.62 0.05 -0.62", "Re 0.45 -1.52 0.78", "Re 0.98 1.57 0.38", "Re 2.07 -0.32 -0.24"], "nearest_slab_atoms_ang": ["O -3.63 -0.77 -1.80", "O -0.43 -0.63 -2.45", "O 2.97 -0.83 -1.91", "Zn -3.38 2.49 -1.69", "Zn -0.23 -2.60 -1.61", "Zn -0.24 2.48 -1.87", "Zn 2.70 2.52 -1.65", "Zn 1.36 0.00 -3.01", "Zn -2.14 0.10 -3.09", "Zn 2.88 -2.77 -2.20", "O -1.88 1.98 -2.95"]}, "heaped": {"shape": "three-dimensional", "raised_atoms": 1, "distances_between_neighbours_ang": [2.22, 2.32, 2.32, 2.43, 2.46, 2.46, 2.68, 2.69], "each_atom's_nearest_in_the_slab_ang": ["O 2.07", "O 4.31", "O 2.07", "O 2.06", "O 2.06"], "heights_over_the_clean_slab's_highest_atom_but_H_ang": [1.62, 3.62, 1.62, 1.93, 1.93], "largest_move_of_a_slab_atom_but_H_ang": 0.4, "bader_charge_e": 1.38, "atoms'_Hirshfeld_moments_muB": [0.0, -0.1, 0.0, 0.5, 0.5], "moment_of_the_cell_muB": 1.0, "highest_filled_and_lowest_empty_level_on_the_mesh_from_the_vacuum_eV": [-3.72, -3.51], "binding_within_the_cluster_lifted_off_and_frozen_eV": 16.28, "binding_of_that_frozen_cluster_to_the_slab_eV": 8.82, "distance_to_its_periodic_image_ang": 8.0, "atoms_from_its_middle_ang": ["Re -1.11 -1.26 -0.52", "Re 0.00 0.15 1.47", "Re 1.11 -1.26 -0.52", "Re 1.22 1.18 -0.21", "Re -1.22 1.18 -0.22"], "nearest_slab_atoms_ang": ["O -1.59 2.26 -1.92", "O 1.60 2.26 -1.92", "O 1.71 -2.70 -1.88", "O -1.71 -2.71 -1.88", "Zn -1.61 0.28 -2.58", "Zn 1.61 0.28 -2.58", "Zn 0.00 -2.11 -3.01", "O 0.00 -0.19 -3.50"]}, "reacted": {"shape": "three-dimensional", "distances_between_neighbours_ang": [2.29, 2.29, 2.33, 2.33, 2.58, 2.79, 2.8, 2.8], "each_atom's_nearest_in_the_slab_ang": ["O 1.79", "O 1.79", "O 1.85", "Zn 2.61", "Zn 2.61"], "heights_over_the_clean_slab's_highest_atom_but_H_ang": [1.22, 1.22, 0.46, 2.25, 2.25], "slab_bonds_parted": {"O–Zn": 5}, "largest_move_of_a_slab_atom_but_H_ang": 2.52, "bader_charge_e": 1.41, "atoms'_Hirshfeld_moments_muB": [0.3, 0.3, 0.1, 0.9, 0.9], "moment_of_the_cell_muB": 3.0, "highest_filled_and_lowest_empty_level_on_the_mesh_from_the_vacuum_eV": [-4.73, -4.08], "distance_to_its_periodic_image_ang": 8.2, "atoms_from_its_middle_ang": ["Re -1.29 -1.31 -0.26", "Re 1.29 -1.31 -0.26", "Re 0.00 1.05 -1.02", "Re -1.40 0.78 0.77", "Re 1.40 0.78 0.77"], "nearest_slab_atoms_ang": ["O -1.92 -2.91 0.25", "O 1.92 -2.91 0.25", "O 0.00 2.17 -2.50", "Zn 0.00 -1.22 -2.48", "Zn 2.20 2.60 -0.92", "Zn -2.20 2.60 -0.92", "Zn 3.02 -0.44 -2.16", "Zn -3.02 -0.44 -2.16", "Zn -1.65 -4.01 -1.33", "Zn 1.66 -4.01 -1.33"]}}, "lone_adatom": {"binding_against_the_free_atom_eV": {"r²SCAN+rVV10": 2.16, "PBEsol": 2.06, "rev-vdW-DF2": 1.89}, "in_r²SCAN+rVV10": {"each_atom's_nearest_in_the_slab_ang": ["O 2.12"], "heights_over_the_clean_slab's_highest_atom_but_H_ang": [1.77], "largest_move_of_a_slab_atom_but_H_ang": 0.54, "bader_charge_e": 0.36, "atoms'_Hirshfeld_moments_muB": [4.7], "moment_of_the_cell_muB": 5.0, "highest_filled_and_lowest_empty_level_on_the_mesh_from_the_vacuum_eV": [-4.68, -4.07]}}, "free_atom's_unpaired_electrons": {"r²SCAN+rVV10": 5.0, "PBEsol": 5.0, "rev-vdW-DF2": 5.0, "HSE06+D3(BJ)": 5.0}, "bulk_metal_cohesive_energy_eV": {"r²SCAN+rVV10": 7.96, "PBEsol": 8.79, "rev-vdW-DF2": 8.08}, "clean_slab_in_r²SCAN+rVV10": {"band_edges_from_the_vacuum_on_a_2x2_mesh_through_Gamma_eV": [-5.91, -4.65]}, "other_runs": "Those of the lone adatom, the clean slab and the other references are in this pair's record of two atoms, and each smaller cluster's in its own.", "notes_on_the_results": {"doubts": ["With 1, 2, 3, 4 and 5 Re a reacted structure lies lower in r²SCAN+rVV10, so the intact ones that the energies use are only metastable.", "The program questioned the state or energy of the flat cluster of 4 in HSE06+D3(BJ) (gap_may_close) and the heaped cluster of 4 in HSE06+D3(BJ) (dispersion_reference_change, gap_may_close)."]}, "run_times": ["relaxations with a learned potential, and not DFT, 5 runs (133 atoms): 1 to 32 s each on one shared H100.", "search for a cluster's structures on the learned potential PET-MAD-S v1.6.0 (133 atoms): 1,062 s on 8 vCPUs (AMD EPYC).", "search for a cluster's structures on the learned potential PET-OMat-S v1.0.0 (133 atoms): 1,022 s on 8 vCPUs (AMD EPYC).", "r²SCAN+rVV10 points of a first look at a cluster, in the DFT code, 13 runs (133 atoms): 19 to 30 s each on one H100.", "r²SCAN+rVV10 points of a first look at a cluster (first steps chosen on PET-MAD-S v1.6.0, corrected to them), in the DFT code, 9 runs (133 atoms): 35 to 64 s each on one H100.", "r²SCAN+rVV10 points of a first look at a cluster (first steps chosen on PET-OMat-S v1.0.0, corrected to them), in the DFT code, 7 runs (133 atoms): 29 to 40 s each on one H100.", "r²SCAN+rVV10 points that relax a cluster (first steps chosen on PET-MAD-S v1.6.0, corrected to them), in the DFT code, 3 runs (133 atoms): 22 to 71 s each on one H100.", "r²SCAN+rVV10 points that relax a cluster, in the DFT code, 3 runs (133 atoms): 16 to 24 s each on one H100.", "r²SCAN+rVV10 points that relax a cluster (first steps chosen on PET-OMat-S v1.0.0, corrected to them), in the DFT code, 2 runs (133 atoms): 60 to 75 s each on one H100.", "r²SCAN+rVV10 points that relax a cluster, with the search for lower states (first steps chosen on PET-MAD-S v1.6.0, corrected to them), in the DFT code (133 atoms): 58 s on one H100.", "r²SCAN+rVV10 points that relax a cluster, with the search for lower states, in the DFT code, 2 runs (133 atoms): 68 to 75 s each on one H100.", "r²SCAN+rVV10 points that relax a cluster, with the search for lower states (first steps chosen on PET-OMat-S v1.0.0, corrected to them), in the DFT code (133 atoms): 61 s on one H100.", "PBEsol points that relax a cluster, with the search for lower states (first steps chosen on PET-MAD-S v1.6.0, corrected to them), in the DFT code (133 atoms): 36 s on one H100.", "rev-vdW-DF2 points that relax a cluster, with the search for lower states (first steps chosen on PET-MAD-S v1.6.0, corrected to them), in the DFT code (133 atoms): 57 s on one H100.", "r²SCAN+rVV10 single points of a cluster lifted off its slab, with the search for lower states, in the DFT code, 2 runs (5 atoms): 23 s each on one H100.", "PBEsol points that relax a cluster, with the search for lower states, in the DFT code (133 atoms): 31 s on one H100.", "rev-vdW-DF2 points that relax a cluster, with the search for lower states, in the DFT code (133 atoms): 27 s on one H100."]}